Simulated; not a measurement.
{"series": "Wet etching by water, helped by H₃PO₄, with 3 further water molecules: Si(OH)₃ bound to another Si through O", "what_changes": "the group that leaves", "about": "These values are gathered from the members' own records, and the series may have further members that aren't given here. A pair of members is compared in the methods that have both. The methods disagree on it if two put it in opposite orders, each by more than any stated margin, and it's otherwise too close to tell if one is within that margin. Signs are counted likewise. A percentage is null where the mean size is within the margin. Agreement between methods doesn't show that they're right.", "quantities": [{"quantity": "the free-energy barrier at 25 °C, in kJ/mol, as the largest rise from the separate reactants, their complex or an intermediate", "methods_and_checks": ["Each cluster is a free molecule, whose name gives the bond that breaks after a dash, or as atoms 1 and 2 of its SMILES, and one step's rate isn't a film's etch rate. The functionals' values are def2-TZVPD single points by PySCF 2.15.1, in SMD water unless another continuum is named, on B3LYP-D4's structures, which a learned potential proposed, and with B3LYP-D4's vibrations. Any CCSD(T) is Psi4 1.11's DLPNO, with MP2's correction to the basis limit and ωB97M-V's solvation. The separate reactants are the cluster alone, and the etchant with its waters, each at 1 mol/L but for water, which is pure. Every method's barrier is along the path whose top is the lowest found by ωB97M-V, though it may start from a minimum beside that path, and every method's highest free energy is on that same path, which needn't be the lowest by the other methods. These calculations missed their check against measurements. ωB97M-V's barriers are 13 kJ/mol (17%) off on average for molecules in water, and order 49 of 53 clearly different pairs rightly, but its differences are about as far off as the measured ones are large. Against films' etch rates it's 27 kJ/mol (30%) off for Si, Ge and their compounds, and 44 (54%) too low for metals' oxides. It orders only 24 of 35 clear pairs of films rightly, and wrongly makes nitride faster than silica in dilute HF, and Ge slower than Si in H₂O₂.", "Water's own path also runs in such a bath, so a barrier above water's doesn't mean that this etchant slows the step."], "members": [{"member": "Si(OH)₃–OSiH₃", "note": "Associative.", "ωB97M-V": 82.8, "PBE0-D3(BJ)": 79.6, "r²SCAN-D4": 73.4, "LC-ωPBE-D3(BJ)": 83.2, "CCSD(T)": 94.7, "ωB97M-V in C-PCM": 85.5}, {"member": "Si(OH)₃–OSi(CH₃)₃", "note": "Associative.", "ωB97M-V": 82.2, "PBE0-D3(BJ)": 81.7, "r²SCAN-D4": 76.3, "LC-ωPBE-D3(BJ)": 83.6, "ωB97M-V in C-PCM": 95.5}, {"member": "Si(OH)₃–OSi(NH₂)₃", "note": "Associative.", "ωB97M-V": 81.2, "PBE0-D3(BJ)": 91.3, "LC-ωPBE-D3(BJ)": 81.2}, {"member": "Si(OH)₃–OSi(OH)₃", "note": "Associative. Its record lists a doubt.", "ωB97M-V": 90.8, "PBE0-D3(BJ)": 99.6, "r²SCAN-D4": 90.3, "LC-ωPBE-D3(BJ)": 90.0, "ωB97M-V in C-PCM": 92.7}, {"member": "Si(OH)₃–OSi(OSiH₃)₃", "note": "Associative.", "ωB97M-V": 68.1, "PBE0-D3(BJ)": 65.6, "r²SCAN-D4": 61.6, "LC-ωPBE-D3(BJ)": 64.3, "ωB97M-V in C-PCM": 63.8}, {"member": "Si(OH)₃–OSi(OH)₂F", "note": "Associative.", "ωB97M-V": 66.9, "PBE0-D3(BJ)": 69.6, "r²SCAN-D4": 59.7, "LC-ωPBE-D3(BJ)": 64.9, "ωB97M-V in C-PCM": 65.4}, {"member": "Si(OH)₃–OSi(OH)F₂", "note": "Associative.", "ωB97M-V": 73.7, "PBE0-D3(BJ)": 72.6, "r²SCAN-D4": 67.1, "LC-ωPBE-D3(BJ)": 71.2, "ωB97M-V in C-PCM": 79.1}, {"member": "Si(OH)₃–OSiF₃", "note": "Associative.", "ωB97M-V": 78.6, "PBE0-D3(BJ)": 76.4, "r²SCAN-D4": 67.6, "LC-ωPBE-D3(BJ)": 80.5, "ωB97M-V in C-PCM": 86.4}]}, {"quantity": "the path's highest free energy above the separate reactants at 25 °C, in kJ/mol", "methods_and_checks": ["Each cluster is a free molecule, whose name gives the bond that breaks after a dash, or as atoms 1 and 2 of its SMILES, and one step's rate isn't a film's etch rate. The functionals' values are def2-TZVPD single points by PySCF 2.15.1, in SMD water unless another continuum is named, on B3LYP-D4's structures, which a learned potential proposed, and with B3LYP-D4's vibrations. Any CCSD(T) is Psi4 1.11's DLPNO, with MP2's correction to the basis limit and ωB97M-V's solvation. The separate reactants are the cluster alone, and the etchant with its waters, each at 1 mol/L but for water, which is pure. Every method's barrier is along the path whose top is the lowest found by ωB97M-V, though it may start from a minimum beside that path, and every method's highest free energy is on that same path, which needn't be the lowest by the other methods. These calculations missed their check against measurements. ωB97M-V's barriers are 13 kJ/mol (17%) off on average for molecules in water, and order 49 of 53 clearly different pairs rightly, but its differences are about as far off as the measured ones are large. Against films' etch rates it's 27 kJ/mol (30%) off for Si, Ge and their compounds, and 44 (54%) too low for metals' oxides. It orders only 24 of 35 clear pairs of films rightly, and wrongly makes nitride faster than silica in dilute HF, and Ge slower than Si in H₂O₂.", "Water's own path also runs in such a bath, so a barrier above water's doesn't mean that this etchant slows the step."], "members": [{"member": "Si(OH)₃–OSiH₃", "ωB97M-V": 82.8, "PBE0-D3(BJ)": 79.6, "r²SCAN-D4": 73.4, "LC-ωPBE-D3(BJ)": 83.2, "CCSD(T)": 94.7, "ωB97M-V in C-PCM": 85.5}, {"member": "Si(OH)₃–OSi(CH₃)₃", "ωB97M-V": 82.2, "PBE0-D3(BJ)": 81.7, "r²SCAN-D4": 76.3, "LC-ωPBE-D3(BJ)": 83.6, "ωB97M-V in C-PCM": 95.5}, {"member": "Si(OH)₃–OSi(NH₂)₃", "ωB97M-V": 62.1, "PBE0-D3(BJ)": 61.7, "r²SCAN-D4": 57.0, "LC-ωPBE-D3(BJ)": 58.5}, {"member": "Si(OH)₃–OSi(OH)₃", "ωB97M-V": 90.8, "PBE0-D3(BJ)": 88.7, "r²SCAN-D4": 77.5, "LC-ωPBE-D3(BJ)": 89.9, "ωB97M-V in C-PCM": 92.1}, {"member": "Si(OH)₃–OSi(OSiH₃)₃", "ωB97M-V": 68.1, "PBE0-D3(BJ)": 65.6, "r²SCAN-D4": 61.6, "LC-ωPBE-D3(BJ)": 64.3, "ωB97M-V in C-PCM": 63.8}, {"member": "Si(OH)₃–OSi(OH)₂F", "ωB97M-V": 66.9, "PBE0-D3(BJ)": 63.4, "r²SCAN-D4": 53.2, "LC-ωPBE-D3(BJ)": 64.9, "ωB97M-V in C-PCM": 65.4}, {"member": "Si(OH)₃–OSi(OH)F₂", "ωB97M-V": 72.1, "PBE0-D3(BJ)": 59.4, "r²SCAN-D4": 53.8, "LC-ωPBE-D3(BJ)": 67.4, "ωB97M-V in C-PCM": 74.8}, {"member": "Si(OH)₃–OSiF₃", "ωB97M-V": 78.6, "PBE0-D3(BJ)": 76.4, "r²SCAN-D4": 67.6, "LC-ωPBE-D3(BJ)": 80.5, "ωB97M-V in C-PCM": 86.4}]}]}